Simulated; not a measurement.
{"formula": "Y3Ni8Ir", "space_group": "R-3m", "property": "plasma frequency and Fermi velocity", "method": {"name": "r²SCAN", "program": "The DFT code and BoltzTraP2 26.3.1", "known_error": "In our tests on 28 metals, its plasma frequencies missed the measured ones by 13% in the median and were mostly too high, most of all in the magnets Fe and FeSn, at 1.7 and 2.6 times the measured."}, "notes": ["BoltzTraP2 interpolated the bands from 396 irreducible k-points. The sums over the Fermi surface are at 300 K, without spin–orbit coupling. The plasma frequency is Drude's, unscreened. All electrons are taken to have one mean free path λ, which isn't calculated. Correlations that make electrons heavier are left out.", "These are the figures of the magnetic order that is given, and can change much with that order."], "caution": "The crystal's structure or ground state is in some doubt; see the notes after the results.", "structure": {"cell": {"a": 4.935, "c": 24.754}, "sites": [["Y", "3a", 0, 0, 0], ["Y", "6c", 0, 0, 0.1379], ["Ni", "6c", 0, 0, 0.3333], ["Ni", "18h", 0.1656, 0.8344, 0.2544], ["Ir", "3b", 0, 0, 0.5]], "relaxed_in": "r²SCAN", "starting_structure": "a guess, made by putting other elements into another crystal's structure, and relaxing or resizing it with learned potentials"}, "values": {"plasma_frequency_eV": 2.78, "rms_fermi_velocity_1e5_m_per_s": 2.37, "resistivity_times_mean_free_path_1e-16_ohm_m2": 16.4, "lowest_plasma_frequency_eV": 2.56, "highest_plasma_frequency_eV": 2.88, "resistivity_times_mean_free_path_along_best_axis_1e-16_ohm_m2": 15.6, "resistivity_times_mean_free_path_along_worst_axis_1e-16_ohm_m2": 18.3, "spin_polarisation_of_current_percent": 0}, "ground_state": {"method": "r²SCAN", "program": "dft", "energy_above_hull_meV_per_atom": 0, "magnetic_order": "ferromagnetic", "kind_of_order_is_decided_in_this_method": false}, "notes_on_the_results": {"notes": ["The plasma frequency is 2.88 eV in the ab plane and 2.56 along c, with a root mean square of 2.78.", "The resistivity times λ is 15.6 × 10⁻¹⁶ Ω m² in the ab plane and 18.3 along c, with a harmonic mean of 16.4.", "The mean plasma frequency is 1.96 eV for the majority spin and 1.97 eV for the minority spin, which add in squares. In these sums the two spins have 0.28 and 0.49 states per eV and atom, with root-mean-square velocities of 2.79 and 2.10 × 10⁵ m/s. With one relaxation time, the current's spin polarisation is 0%.", "The remaining notes are on the crystal's structure and ground state.", "The magnetic order is undecided, since the lowest states are too close to rank with confidence. DFT often gives a metal weak moments that the real one lacks, so this one's may not be real."]}, "run_times": {"this_property": ["r²SCAN single point with band energies, 5 runs (12 atoms, 512 k-points, spin-polarised): from 21 s (bands at 58 k-points) to 62 s (bands at 320 k-points) on 16 vCPUs (AMD EPYC), summing to 3.4 min.", "BoltzTraP2, band interpolation and Boltzmann transport, 3 runs (12 atoms): from 4 s (18 bands, 58 irreducible k-points) to 7 s (19 bands, 396 irreducible k-points) on 4 vCPUs (AMD EPYC), summing to 15 s.", "Together these used 55 vCPU-minutes."]}}